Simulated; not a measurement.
{"material": "Pnma IrSi(010) on Cmc2₁ BaZnF₄(010)", "family": "metals on semiconductors and insulators", "design": {"substrate": "BaZnF4", "film": "IrSi", "fit": 1}, "method": "One abrupt interface between two stoichiometric slabs in vacuum, at 0 K, with the film strained to the substrate. Indices are on the axes of each space group's standard setting. Each crystal was relaxed beforehand in r²SCAN+rVV10 in VASP. The learned potential PET-MAD ranked its faces and endings, and with D3 chose the arrangement, and but for magnetic metals and some other magnets set the film's thinning and inner displacements and each slab's far face, which DFT holds as they are. r²SCAN+rVV10 in our DFT code (PAW, 480 eV, dipole correction) relaxed up to 6 Å on each side of the interface, and the same atoms of each slab alone, for up to three pairs of endings. The values are those of the pair with the highest work of separation less the cost of its two cuts, which is the potential's less what the bare slabs gain in DFT. Band edges are those of the unstrained bulk crystals in HSE06, plus any spin–orbit shift from r²SCAN in VASP, lined up by the atoms' potentials in each slab's middle, and followed to the interface along any field there.", "check_against_measurements": {"summary": "The barriers were compared with published measurements on 249 pairs, whatever face was measured and with a pair's two barriers related by its measured gap, and were 0.45 eV off for electrons and 0.53 for holes (root mean square), with the largest misses on wide gaps. Their differences between two substrates under one metal beat predicting none, though for electrons only narrowly without the gaps of over 5 eV, but those between two metals on one substrate didn't: they were 0.44 eV off against 0.38, though 70% of those measured at 0.2 eV or more had the right sign. The works were compared with those of 62 pairs, mostly from liquid drops on ceramics or glass and then raised by 28% (the median by which the solid metals' calculated surface energies exceed their liquids' measured surface tensions), and were 0.76 J/m² too high on average, most of all on nitrides, SiC and diamond, and their differences were worse than predicting none (1.04 against 0.54 J/m²). The dipole is unchecked. Where two metals' barriers were calculated to differ by 0.65 eV or more, the measured difference was typically a third of that, so a ranking of metals is the calculation's, and may not hold in real contacts. The 25 electron barriers that were calculated at 0.6 eV or less, with 1.5 eV or more for holes, were 0.5 eV too low on average. About a fifth of the library was added after this comparison: most of its magnets, ordered alloys and semimetals, every crystal of over 24 atoms, and those with Pr, Nd or a noble gas. Eleven electron barriers with those metals, seven of them Cr's, were then 0.77 eV off, or 0.43 without Cr on BN, which was 2.2 eV too low. Three more were stopped unfinished.", "properties": {"electron barrier": {"bar": "missed, with an error in a change of substrate of 0.63 eV, against a bar of 0.40 and 1.31 for predicting no change", "least_change_taken_as_resolved": "0.65 eV"}, "hole barrier": {"bar": "missed, with an error in a change of substrate of 0.80 eV, against a bar of 0.40 and 1.71 for predicting no change", "least_change_taken_as_resolved": "0.8 eV"}}, "failed": {"a barrier's change between two metals on one substrate": "an error of 0.44 eV, against a bar of 0.40 and 0.38 for predicting no change", "work of separation": "an error in a change of 1.04 J/m², against a bar of 0.45 and 0.54 for predicting no change"}}, "known_limit": "Against measurements of liquid metals on crystals with a gap, this method's works of separation did worse than predicting no change. They are those of ideal, clean faces, and can be many times the measured ones, above all on diamond, SiC and nitrides. Our DFT code often warns that a k-mesh, which is shifted off Γ, lacks the crystal's symmetry. For 107 bulk crystals with that warning, the HSE06 gaps were within 0.1 eV of VASP's. Its effect on the slabs is untested.", "warnings": ["Nothing tests how far the two crystals would react in time, or whether this interface could be grown. Other faces, endings or oxygen contents can give very different values."], "substrate": {"formula": "BaZnF4", "space_group": "Cmc2_1", "lattice_lengths_A": [4.213, 14.326, 5.765], "face": "(010)", "cells_in_the_ending": 1, "outer_planes_before_relaxing": "F, F at 0.4 Å, Ba at 0.8 Å, ZnF at 1.7 Å", "on_the_relaxed_bare_face": "each element's outermost atom lies at a depth of 0.0 Å for F, 0.9 Å for Ba and 1.4 Å for Zn", "hse06_gap_eV": 7.17, "r2scan_rvv10_gap_without_spin_orbit_coupling_eV": 5.39, "spin_orbit_coupling_included": true, "bare_ionisation_energy_eV": 9.1, "bare_electron_affinity_eV": 1.94}, "film": {"formula": "IrSi", "space_group": "Pnma", "lattice_lengths_A": [5.529, 3.248, 6.244], "face": "(010)", "cells_in_the_ending": 1, "outer_planes_before_relaxing": "Ir₂Si₂, Ir₂Si₂ at 1.6 Å", "on_the_relaxed_bare_face": "each element's outermost atom lies at a depth of 0.0 Å for Si and 0.2 Å for Ir", "note": "The lattice lengths are the unstrained crystal's, and the bare levels the strained film's.", "bare_work_function_eV": 5.09}, "fit": "2 cells of IrSi(010) on 3 of BaZnF₄(010), with [100] along [001], in 72.9 Å² and 172 atoms; the film is strained by +4.3% and +1.2% in the plane and −6.0% along its normal", "values": {"electron_barrier_eV": 1.22, "hole_barrier_eV": 5.94, "work_of_separation_J_per_m2": 0.58, "shortest_distance_across_A": 1.76, "interface_dipole_eV": 1.93}, "standard_errors": {}, "definitions": {"electron_barrier_eV": "The substrate's conduction edge less the Fermi level.", "hole_barrier_eV": "The Fermi level less the substrate's valence edge.", "work_of_separation_J_per_m2": "The energy to part the interface into two relaxed slabs, with the film still strained.", "shortest_distance_across_A": "The shortest distance between an atom of the substrate and one of the film.", "interface_dipole_eV": "How far joining raises the film's levels against the substrate's, from where a common vacuum level puts them."}, "search": ["the learned potential PET-MAD, with D3's dispersion, relaxed 32 placings, and has a work of separation of 0.73 J/m² for this one", "BaZnF₄ ends, before relaxing and in one cell of its face, in F, F at 0.4 Å, Ba at 0.8 Å, ZnF at 1.7 Å", "IrSi ends, before relaxing and in one cell of its face, in Ir₂Si₂, Ir₂Si₂ at 1.6 Å"], "other_endings": [], "bonding": "shortest distance across 1.76 Å (Si–F, the film's atom first); contacts within 1.17 times their covalent radii and 0.7 Å of both atoms' shortest: Si–F 2.7 per nm² at 1.76–1.77 Å, Ir–Ba 4.1 per nm² at 3.26–3.77 Å, Si–Ba 2.7 per nm² at 3.47–3.59 Å", "structure": {"cell_A": [[0.0, 5.765, 0.0], [-12.638, 0.0, 0.0], [0.0, 0.0, 46.08]], "symbols": "F F Ba Zn F F F F Zn Ba F F F F Ba Zn F F F F Zn Ba F F F F Ba Zn F F F F Zn Ba F F F F Ba Zn F F F F Zn Ba F F F F Ba Zn F F F F Zn Ba F F F F Ba Zn F F F F Zn Ba F F F F Ba Zn F F F F Zn Ba F F F F Ba Zn F F F F Zn Ba F F F F Ba Zn F F F F Zn Ba F F Ir Ir Si Si Ir Ir Si Si Ir Ir Si Si Ir Ir Si Si Ir Ir Si Si Ir Ir Si Si Ir Ir Si Si Ir Ir Si Si Ir Ir Si Si Ir Ir Si Si Ir Ir Si Si Ir Ir Si Si Ir Ir Si Si Ir Ir Si Si Ir Ir Si Si Ir Ir Si Si", "substrate_atoms": 108, "positions_from_the_learned_potential_A": [[-6.32, 4.34, 6.67], [-6.32, 1.53, 7.1], [-4.22, 2.94, 7.61], [-6.32, 5.64, 8.11], [-4.21, 5.59, 8.36], [-6.32, 3.82, 9.19], [-6.32, 0.86, 9.86], [-4.21, 2.65, 10.6], [-6.32, 2.68, 10.79], [-4.21, 5.75, 11.57], [-6.32, 4.24, 11.96], [-6.32, 1.48, 12.37], [-8.43, 4.36, 13.79], [-4.21, 1.35, 14.2], [-6.32, 2.87, 14.59], [-4.21, 5.56, 15.38], [-6.32, 5.52, 15.55], [-4.21, 3.7, 16.26], [-8.43, 0.81, 17.06], [-6.32, 2.64, 17.77], [-8.43, 2.67, 17.94], [-6.32, 5.75, 18.73], [-4.21, 4.24, 19.12], [-4.21, 1.48, 19.53], [-6.32, 4.36, 20.96], [-6.32, 1.35, 21.36], [-4.21, 2.89, 21.66], [-6.38, 5.54, 22.47], [-4.16, 5.53, 22.75], [-6.33, 3.74, 23.43], [-6.4, 0.82, 24.11], [-8.46, 2.65, 24.91], [-6.33, 2.57, 25.07], [-8.34, 5.54, 25.79], [-6.25, 4.17, 26.08], [-6.22, 1.27, 26.58], [-2.11, 4.34, 6.67], [-2.11, 1.53, 7.1], [-0.0, 2.94, 7.61], [-2.11, 5.64, 8.11], [-12.64, 5.59, 8.36], [-2.11, 3.82, 9.19], [-2.11, 0.86, 9.86], [-12.64, 2.65, 10.6], [-2.11, 2.68, 10.79], [-0.0, 5.75, 11.57], [-2.11, 4.24, 11.96], [-2.11, 1.48, 12.37], [-4.21, 4.36, 13.79], [-0.0, 1.35, 14.2], [-2.11, 2.87, 14.59], [-0.0, 5.56, 15.38], [-2.11, 5.52, 15.55], [-0.0, 3.7, 16.26], [-4.21, 0.81, 17.06], [-2.11, 2.64, 17.77], [-4.21, 2.67, 17.94], [-2.11, 5.75, 18.73], [-0.0, 4.24, 19.12], [-0.0, 1.48, 19.53], [-2.11, 4.36, 20.96], [-2.11, 1.35, 21.36], [-12.63, 2.92, 21.61], [-2.07, 5.58, 22.52], [-12.62, 5.65, 22.72], [-1.94, 3.8, 23.52], [-2.04, 0.87, 24.33], [-4.19, 2.59, 24.73], [-2.14, 2.66, 25.15], [-4.27, 5.6, 25.49], [-2.24, 4.24, 26.22], [-2.94, 1.64, 27.01], [-10.53, 4.34, 6.67], [-10.53, 1.53, 7.1], [-8.43, 2.94, 7.61], [-10.53, 5.64, 8.11], [-8.42, 5.59, 8.36], [-10.53, 3.82, 9.19], [-10.53, 0.86, 9.86], [-8.42, 2.65, 10.6], [-10.53, 2.68, 10.79], [-8.43, 5.75, 11.57], [-10.53, 4.24, 11.96], [-10.53, 1.48, 12.37], [-12.64, 4.36, 13.79], [-8.43, 1.35, 14.2], [-10.53, 2.87, 14.59], [-8.43, 5.56, 15.38], [-10.53, 5.52, 15.55], [-8.43, 3.7, 16.26], [-12.64, 0.81, 17.06], [-10.53, 2.64, 17.77], [-12.64, 2.67, 17.94], [-10.53, 5.75, 18.73], [-8.43, 4.24, 19.12], [-8.43, 1.48, 19.53], [-10.53, 4.36, 20.96], [-10.53, 1.35, 21.36], [-8.44, 2.89, 21.66], [-10.56, 5.58, 22.56], [-8.51, 5.51, 22.76], [-10.67, 3.77, 23.53], [-10.54, 0.83, 24.44], [-12.63, 2.54, 25.27], [-10.51, 2.66, 25.18], [-0.05, 5.5, 25.77], [-10.49, 4.22, 26.31], [-9.61, 1.69, 27.21], [-3.44, 3.5, 39.26], [-4.03, 0.62, 39.26], [-11.86, 2.47, 39.41], [-1.93, 5.35, 39.41], [-0.82, 3.54, 38.0], [-0.33, 0.65, 38.0], [-4.97, 4.63, 37.98], [-2.49, 1.74, 37.98], [-3.42, 3.54, 36.34], [-4.04, 0.66, 36.33], [-11.99, 2.49, 36.41], [-1.81, 5.37, 36.41], [-0.86, 3.57, 34.88], [-0.29, 0.67, 34.88], [-4.95, 4.63, 34.88], [-2.5, 1.74, 34.88], [-3.45, 3.54, 33.38], [-4.03, 0.66, 33.38], [-11.98, 2.48, 33.36], [-1.83, 5.37, 33.36], [-0.88, 3.57, 31.91], [-0.3, 0.69, 31.92], [-4.93, 4.62, 31.81], [-2.52, 1.73, 31.81], [-3.47, 3.55, 30.19], [-3.96, 0.69, 30.19], [-12.0, 2.48, 30.29], [-1.8, 5.37, 30.22], [-0.84, 3.61, 28.95], [-0.25, 0.73, 28.95], [-5.13, 4.66, 28.92], [-2.38, 1.74, 28.65], [-9.76, 3.5, 39.26], [-10.35, 0.62, 39.26], [-5.54, 2.47, 39.41], [-8.25, 5.35, 39.41], [-7.14, 3.54, 38.0], [-6.65, 0.65, 38.0], [-11.29, 4.63, 37.98], [-8.81, 1.74, 37.98], [-9.74, 3.54, 36.34], [-10.36, 0.66, 36.33], [-5.67, 2.49, 36.41], [-8.13, 5.37, 36.41], [-7.18, 3.57, 34.88], [-6.61, 0.67, 34.88], [-11.27, 4.63, 34.88], [-8.82, 1.74, 34.88], [-9.77, 3.54, 33.37], [-10.33, 0.66, 33.38], [-5.65, 2.49, 33.36], [-8.11, 5.37, 33.34], [-7.17, 3.59, 31.89], [-6.58, 0.7, 31.82], [-11.31, 4.62, 31.86], [-8.81, 1.76, 31.85], [-9.81, 3.57, 30.28], [-10.33, 0.69, 30.35], [-5.64, 2.48, 30.24], [-8.17, 5.41, 30.24], [-7.23, 3.64, 29.01], [-6.69, 0.79, 28.93], [-11.4, 4.64, 28.91], [-8.86, 1.84, 28.76]], "relaxed_positions_A": [[-6.32, 4.34, 6.67], [-6.32, 1.53, 7.1], [-4.22, 2.94, 7.61], [-6.32, 5.64, 8.11], [-4.21, 5.59, 8.36], [-6.32, 3.82, 9.19], [-6.32, 0.86, 9.86], [-4.21, 2.65, 10.6], [-6.32, 2.68, 10.79], [-4.21, 5.75, 11.57], [-6.32, 4.24, 11.96], [-6.32, 1.48, 12.37], [-8.43, 4.36, 13.79], [-4.21, 1.35, 14.2], [-6.32, 2.87, 14.59], [-4.21, 5.56, 15.38], [-6.32, 5.52, 15.55], [-4.21, 3.7, 16.26], [-8.43, 0.81, 17.06], [-6.32, 2.64, 17.77], [-8.43, 2.67, 17.94], [-6.32, 5.75, 18.73], [-4.21, 4.24, 19.12], [-4.21, 1.48, 19.53], [-6.32, 4.36, 20.96], [-6.32, 1.35, 21.36], [-4.21, 2.87, 21.77], [-6.37, 5.53, 22.48], [-4.15, 5.53, 22.74], [-6.34, 3.66, 23.33], [-6.4, 0.82, 24.08], [-8.45, 2.63, 24.82], [-6.33, 2.6, 25.03], [-8.3, 5.61, 25.93], [-6.23, 4.27, 25.89], [-6.16, 1.36, 26.51], [-2.11, 4.34, 6.67], [-2.11, 1.53, 7.1], [-0.0, 2.94, 7.61], [-2.11, 5.64, 8.11], [-12.64, 5.59, 8.36], [-2.11, 3.82, 9.19], [-2.11, 0.86, 9.86], [-12.64, 2.65, 10.6], [-2.11, 2.68, 10.79], [0.0, 5.75, 11.57], [-2.11, 4.24, 11.96], [-2.11, 1.48, 12.37], [-4.21, 4.36, 13.79], [0.0, 1.35, 14.2], [-2.11, 2.87, 14.59], [0.0, 5.56, 15.38], [-2.11, 5.52, 15.55], [0.0, 3.7, 16.26], [-4.21, 0.81, 17.06], [-2.11, 2.64, 17.77], [-4.21, 2.67, 17.94], [-2.11, 5.75, 18.73], [0.0, 4.24, 19.12], [0.0, 1.48, 19.53], [-2.11, 4.36, 20.96], [-2.11, 1.35, 21.36], [-12.63, 2.89, 21.71], [-2.06, 5.58, 22.54], [-12.61, 5.63, 22.67], [-1.94, 3.77, 23.46], [-2.01, 0.88, 24.3], [-4.14, 2.58, 24.64], [-2.11, 2.68, 25.16], [-4.24, 5.69, 25.56], [-2.2, 4.31, 26.14], [-2.91, 1.75, 26.98], [-10.53, 4.34, 6.67], [-10.53, 1.53, 7.1], [-8.43, 2.94, 7.61], [-10.53, 5.64, 8.11], [-8.42, 5.59, 8.36], [-10.53, 3.82, 9.19], [-10.53, 0.86, 9.86], [-8.42, 2.65, 10.6], [-10.53, 2.68, 10.79], [-8.43, 5.75, 11.57], [-10.53, 4.24, 11.96], [-10.53, 1.48, 12.37], [-12.64, 4.36, 13.79], [-8.43, 1.35, 14.2], [-10.53, 2.87, 14.59], [-8.43, 5.56, 15.38], [-10.53, 5.52, 15.55], [-8.43, 3.7, 16.26], [-12.64, 0.81, 17.06], [-10.53, 2.64, 17.77], [-12.64, 2.67, 17.94], [-10.53, 5.75, 18.73], [-8.43, 4.24, 19.12], [-8.43, 1.48, 19.53], [-10.53, 4.36, 20.96], [-10.53, 1.35, 21.36], [-8.44, 2.86, 21.77], [-10.54, 5.58, 22.58], [-8.5, 5.51, 22.69], [-10.64, 3.73, 23.47], [-10.52, 0.84, 24.41], [-12.61, 2.56, 25.14], [-10.48, 2.67, 25.19], [-0.02, 5.57, 25.83], [-10.48, 4.28, 26.21], [-9.69, 1.75, 27.21], [-3.47, 3.51, 39.3], [-4.07, 0.63, 39.3], [-11.89, 2.49, 39.45], [-1.97, 5.37, 39.45], [-0.85, 3.55, 38.04], [-0.37, 0.67, 38.04], [-5.01, 4.64, 38.02], [-2.53, 1.76, 38.02], [-3.46, 3.55, 36.38], [-4.08, 0.67, 36.38], [-12.02, 2.5, 36.45], [-1.84, 5.39, 36.45], [-0.9, 3.59, 34.92], [-0.33, 0.68, 34.92], [-4.99, 4.64, 34.92], [-2.53, 1.76, 34.92], [-3.49, 3.57, 33.38], [-4.06, 0.69, 33.39], [-12.03, 2.51, 33.36], [-1.86, 5.41, 33.36], [-0.93, 3.61, 31.91], [-0.33, 0.73, 31.91], [-4.97, 4.66, 31.8], [-2.57, 1.75, 31.79], [-3.48, 3.57, 30.22], [-4.0, 0.71, 30.15], [-12.02, 2.51, 30.27], [-1.83, 5.41, 30.18], [-0.86, 3.65, 28.94], [-0.26, 0.77, 28.94], [-5.17, 4.69, 28.88], [-2.38, 1.79, 28.66], [-9.79, 3.51, 39.3], [-10.39, 0.63, 39.3], [-5.57, 2.49, 39.45], [-8.29, 5.37, 39.45], [-7.17, 3.55, 38.04], [-6.69, 0.67, 38.04], [-11.33, 4.64, 38.02], [-8.85, 1.76, 38.02], [-9.78, 3.55, 36.38], [-10.4, 0.67, 36.38], [-5.7, 2.5, 36.45], [-8.16, 5.39, 36.45], [-7.22, 3.59, 34.92], [-6.65, 0.68, 34.92], [-11.31, 4.64, 34.92], [-8.85, 1.76, 34.92], [-9.81, 3.57, 33.38], [-10.36, 0.69, 33.39], [-5.69, 2.53, 33.36], [-8.14, 5.4, 33.35], [-7.21, 3.62, 31.9], [-6.6, 0.74, 31.87], [-11.36, 4.65, 31.86], [-8.83, 1.78, 31.86], [-9.81, 3.58, 30.34], [-10.38, 0.7, 30.38], [-5.67, 2.52, 30.2], [-8.22, 5.43, 30.25], [-7.27, 3.69, 29.0], [-6.73, 0.8, 28.96], [-11.4, 4.68, 28.94], [-8.88, 1.87, 28.77]], "largest_force_eV_per_A": 0.024}, "run_times": ["structure search with the learned potential PET-MAD and D3 (172 atoms): 407 s on 16 vCPUs (AMD EPYC).", "r²SCAN+rVV10 potentials and edges of a bulk crystal in our DFT code (12 atoms): 6 s on 16 vCPUs (AMD EPYC).", "HSE06 band edges of a bulk crystal in our DFT code (12 atoms): 31 s on 16 vCPUs (Intel Xeon).", "r²SCAN+rVV10 relaxation of a slab in our DFT code, 3 runs (64 to 172 atoms): 86 to 653 s each on 16 vCPUs (AMD EPYC).", "r²SCAN+rVV10 single point of a slab in our DFT code (172 atoms): 250 s on 60 vCPUs (Intel Xeon).", "r²SCAN+rVV10 single point of a slab in our DFT code, 2 runs (64 to 108 atoms): 57 to 502 s each on 16 vCPUs (AMD EPYC)."]}